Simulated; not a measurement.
{"series": "Ordered monolayers: R–PO(OH)₂ → RPO₃H* + H*; bare tetragonal SrTiO₃(001), SrO-ended; 4.95 molecules per nm²", "what_changes": "the tail", "about": "These values are gathered from the members' own records, and the series may have further members that aren't given here. A pair of members is compared in the methods that have both. The methods disagree on it if two put it in opposite orders, each by more than any stated margin, and it's otherwise too close to tell if one is within that margin. Signs are counted likewise. A percentage is null where the mean size is within the margin. Agreement between methods doesn't show that they're right.", "quantities": [{"quantity": "the energy of the equation, per molecule, in eV", "methods_and_checks": ["Plane-wave PAW DFT in VASP 6.6.1, at 0 K with no vibrations. rev-vdW-DF2 relaxed the structures, and r²SCAN+rVV10, optB88-vdW and BEEF-vdW are single points on those. This slab is thin: with four more planes, one layer's change of work function grew by 0.29 eV (12%), and the energy moved by at most 0.05 eV (4%). These calculations missed our marks against measured monolayers, as their changes of work function are off by 69 to 87%, mostly too negative, and their energies are unchecked. A second, harder search of 55 random layers found a packing over 0.1 eV lower for 3 of them, by up to 0.3 eV (16%). It moved their changes of work function, which depend strongly on the packing, by about 0.14 eV (12%) on average, and by up to 1.6 eV."], "members": [{"member": "R = butyl", "rev-vdW-DF2": -2.95, "r²SCAN+rVV10": -3.21, "optB88-vdW": -3.27, "BEEF-vdW": -2.5}, {"member": "R = phenyl", "rev-vdW-DF2": -2.91, "r²SCAN+rVV10": -3.21, "optB88-vdW": -3.24, "BEEF-vdW": -2.34}, {"member": "R = octyl", "rev-vdW-DF2": -3.26, "r²SCAN+rVV10": -3.51, "optB88-vdW": -3.7, "BEEF-vdW": -2.77}, {"member": "R = dodecyl", "rev-vdW-DF2": -3.65, "r²SCAN+rVV10": -3.92, "optB88-vdW": -4.25, "BEEF-vdW": -3.05}, {"member": "R = octadecyl", "rev-vdW-DF2": -4.17, "r²SCAN+rVV10": -4.43, "optB88-vdW": -4.98, "BEEF-vdW": -3.46}], "agreement": {"margin": 0.1, "all methods": {"on_each_member's_sign": {"agree": 5, "disagree": 0}, "on_each_pair's_order": {"agree": 9, "disagree": 0, "too_close_to_tell": 1}}, "r²SCAN+rVV10 against rev-vdW-DF2": {"on_each_member's_sign": {"agree": 5, "disagree": 0}, "on_each_pair's_order": {"agree": 9, "disagree": 0, "too_close_to_tell": 1}, "mean_difference": -0.268, "mean_absolute_difference_as_percent_of_the_mean_size": 7.9, "mean_absolute_difference_in_changes_between_members_as_percent_of_their_mean_size": 3.4}, "optB88-vdW against rev-vdW-DF2": {"on_each_member's_sign": {"agree": 5, "disagree": 0}, "on_each_pair's_order": {"agree": 9, "disagree": 0, "too_close_to_tell": 1}, "mean_difference": -0.5, "mean_absolute_difference_as_percent_of_the_mean_size": 14.8, "mean_absolute_difference_in_changes_between_members_as_percent_of_their_mean_size": 38.8}, "BEEF-vdW against rev-vdW-DF2": {"on_each_member's_sign": {"agree": 5, "disagree": 0}, "on_each_pair's_order": {"agree": 9, "disagree": 0, "too_close_to_tell": 1}, "mean_difference": 0.564, "mean_absolute_difference_as_percent_of_the_mean_size": 16.6, "mean_absolute_difference_in_changes_between_members_as_percent_of_their_mean_size": 19.6}}}, {"quantity": "the change of work function, in eV", "methods_and_checks": ["Plane-wave PAW DFT in VASP 6.6.1, at 0 K with no vibrations. rev-vdW-DF2 relaxed the structures, and r²SCAN+rVV10, optB88-vdW and BEEF-vdW are single points on those. This slab is thin: with four more planes, one layer's change of work function grew by 0.29 eV (12%), and the energy moved by at most 0.05 eV (4%). These calculations missed our marks against measured monolayers, as their changes of work function are off by 69 to 87%, mostly too negative, and their energies are unchecked. A second, harder search of 55 random layers found a packing over 0.1 eV lower for 3 of them, by up to 0.3 eV (16%). It moved their changes of work function, which depend strongly on the packing, by about 0.14 eV (12%) on average, and by up to 1.6 eV."], "members": [{"member": "R = butyl", "rev-vdW-DF2": 1.7, "r²SCAN+rVV10": 1.9, "optB88-vdW": 1.74, "BEEF-vdW": 1.86}, {"member": "R = phenyl", "rev-vdW-DF2": 1.53, "r²SCAN+rVV10": 1.72, "optB88-vdW": 1.56, "BEEF-vdW": 1.68}, {"member": "R = octyl", "rev-vdW-DF2": 1.72, "r²SCAN+rVV10": 1.92, "optB88-vdW": 1.76, "BEEF-vdW": 1.88}, {"member": "R = dodecyl", "rev-vdW-DF2": 1.71, "r²SCAN+rVV10": 1.91, "optB88-vdW": 1.75, "BEEF-vdW": 1.87}, {"member": "R = octadecyl", "rev-vdW-DF2": 1.82, "r²SCAN+rVV10": 2.03, "optB88-vdW": 1.86, "BEEF-vdW": 1.99}], "agreement": {"margin": 0.3, "all methods": {"on_each_member's_sign": {"agree": 5, "disagree": 0}, "on_each_pair's_order": {"agree": 0, "disagree": 0, "too_close_to_tell": 10}}, "r²SCAN+rVV10 against rev-vdW-DF2": {"on_each_member's_sign": {"agree": 5, "disagree": 0}, "on_each_pair's_order": {"agree": 0, "disagree": 0, "too_close_to_tell": 10}, "mean_difference": 0.2, "mean_absolute_difference_as_percent_of_the_mean_size": 11.8, "mean_absolute_difference_in_changes_between_members_as_percent_of_their_mean_size": null}, "optB88-vdW against rev-vdW-DF2": {"on_each_member's_sign": {"agree": 5, "disagree": 0}, "on_each_pair's_order": {"agree": 0, "disagree": 0, "too_close_to_tell": 10}, "mean_difference": 0.038, "mean_absolute_difference_as_percent_of_the_mean_size": 2.2, "mean_absolute_difference_in_changes_between_members_as_percent_of_their_mean_size": null}, "BEEF-vdW against rev-vdW-DF2": {"on_each_member's_sign": {"agree": 5, "disagree": 0}, "on_each_pair's_order": {"agree": 0, "disagree": 0, "too_close_to_tell": 10}, "mean_difference": 0.16, "mean_absolute_difference_as_percent_of_the_mean_size": 9.4, "mean_absolute_difference_in_changes_between_members_as_percent_of_their_mean_size": null}}}]}